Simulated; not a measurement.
{"formula": "RaWN3", "space_group": "C2/m", "property": "band gap", "method": {"name": "HSE06, without phonons or spin–orbit coupling, but for the values that name the coupling", "program": "dft", "known_error": "In our tests on 150 semiconductors to which it gave 1 to 4 eV, HSE06 missed the measured gap by 0.3 eV on average, and was up to about 1 eV too narrow in ionic ones."}, "notes": ["HSE06's band edges were sought on its k-mesh, at points where the ground state's bands lie at or near their edges, and where its own levels pointed to a narrower gap. So a place that symmetry doesn't fix is usually taken from those bands, and is only rough.", "The change that spin–orbit coupling makes to the gap is from HSE06 made self-consistent with it.", "Coordinates of k are in the reciprocal axes of the conventional cell.", "The remaining notes are on the crystal's structure and ground state.", "Nearly all the compounds of Ra from which the hull is built are copies of like elements' compounds, so a missing competing phase is likelier than usual."], "values": {"band_gap_eV": 2.07, "gap_type": "indirect", "valence_top_at": "zone-boundary point k = (0.5, 0.5, −0.5)", "conduction_bottom_at": "Γ", "least_direct_gap_eV": 2.16, "least_direct_gap_at": "near k = (0.47, 0, −0.24)", "band_gap_with_spin_orbit_eV": 2.05, "least_direct_gap_with_spin_orbit_eV": 2.14}, "structure": {"cell": {"a": 13.785, "b": 3.942, "c": 6.695, "beta": 105.08}, "sites": [["Ra", "4i", 0.1025, 0, 0.3164], ["W", "4i", 0.3386, 0, 0.1154], ["N", "4i", 0.1902, 0, 0.9753], ["N", "4i", 0.3552, 0, 0.389], ["N", "4i", 0.4652, 0, 0.0521]], "relaxed_in": "r²SCAN", "starting_structure": "a guess, made by putting other elements into another crystal's structure, with its cell estimated from like compounds, by learned potentials and a fit to DFT's volumes"}, "ground_state": {"method": "r²SCAN", "program": "dft", "energy_above_hull_meV_per_atom": 43, "band_gap_eV": 1.46, "band_gap_with_spin_orbit_eV": 1.44, "magnetic_order": "none"}, "notes_on_the_results": {"notes": ["The remaining notes are on the crystal's structure and ground state.", "Another structure of this formula, one built by analogy with a form of BaWN₃, in space group P2_1/c, lies 17 meV per atom below the crystal."]}, "run_times": {"this_property": ["HSE06 single point with band energies, 2 runs (10 atoms): 18 s (30 k-points, bands at 2 k-points) and 49 s (96 k-points, bands at 6 k-points) on 16 vCPUs (Intel Xeon).", "HSE06+SOC single point with band energies (10 atoms, 30 k-points, bands at 2 k-points): 6.1 min on 32 vCPUs (Intel Xeon).", "Together these used 3.5 vCPU-hours."]}}